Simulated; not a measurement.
{"series": "Thermal ALD from Ru3(CO)12 and AlH(CH3)2", "what_changes": "the film or its face", "about": "These values are gathered from the members' own records, and the series may have further members that aren't given here. A pair of members is compared in the methods that have both. The methods disagree on it if two put it in opposite orders, each by more than any stated margin, and it's otherwise too close to tell if one is within that margin. Signs are counted likewise. A percentage is null where the mean size is within the margin. Agreement between methods doesn't show that they're right.", "quantities": [{"quantity": "the lowest temperature at which the precursor by itself goes on depositing its metal, or a carbide, nitride, oxide or phosphide of it, in K", "methods_and_checks": ["Our own mean-field simulations of thermal ALD on one face of the film, every 25 °C from 50 to 650 °C, with rate constants from plane-wave DFT: rev-vdW-DF2's structures and vibrations, and each functional's single points. Doses are 10 Pa of the precursor for 2 s and 100 Pa of each co-reactant for 10 s. optB88-vdW is close kin to rev-vdW-DF2, and RPBE has no dispersion, which can give a molecule a false barrier to landing. The model has only the film's own surface and buries free carbon only where a quantity says so, so it can miss the decomposition that ends a real window. It assumes that by-products never return, so that an uphill cycle can run, that a dose of Si or B limits itself, and that just one layer of a compound film can react in a cycle, and mixes freely. It also assumes that H and a co-reactant's own species don't crowd the precursor's, though in DFT's layers they do. Many windows rest on that, so a note gives rev-vdW-DF2's value with shared crowding where it differs. Each cycle has its own list of steps, whose choice can change a carbon-bearing precursor's growth hundreds of times, and decide whether there is any. A full layer can jam, since a step's products need their whole size in it, which can give a false lack of growth. Growth can be very sensitive to those sizes: making one residue 7% smaller cut one cycle's a hundredfold, and giving fragments that differ only in H their own sizes, in place of one, moved some onsets by over 200 K, in several functionals alike. Growth counts as the film's where it's near its composition, the precursor doesn't go on depositing with its residues, and no one foreign solid stays favoured, with over one atom a nm² of its foreign elements on the face, through all the doses (in unlimited growth, the precursor's) of the last cycle, or of most of the last ones where they swing. One usually is after some dose, so a real film may be impure. Growth doesn't count as self-limited where a longer dose of the precursor, or of a co-reactant with Al or Zn, was found to raise the deposit steeply, to several layers. All four functionals put every checked deposition from a halide, a carbonyl or RuO4 too far uphill, by about half of its enthalpy's mean size, so a lack of growth, or etching, may be false even where they agree. This model missed our pass mark against published processes (70% of each outcome right, and temperatures within 50 K, better than guessing their median and 75% in order). So did an earlier version, whose cases guided its changes. It ran at its own doses, on flat faces, and is fitted to no case, but wasn't built blind to any. Growth counted, self-limited or not, at any temperature that the paper tried, unless one foreign solid stayed favoured. The figures are rev-vdW-DF2's. Its new cases are too few for a pass. Of 6 processes that grew the metal, it grew it in 3, but all of those are just old cases with one more dose. In 6 that grew an oxide or a nitride, it grew no metal, but nothing else either. For 7 precursors, its temperatures of decomposition were a mean 219 K from the published ones (42% of the absolute temperature; +162 K with its sign), or 120 K (23%; +40 K) if their carbon can become graphite, against 85 K for guessing their median. Many of the published ones are only upper bounds, and one is disputed. On the old cases, which are no test of the changes, it grew the metal in 19 of the 24 that did (RPBE in 4, and rev-vdW-DF2 in 2 if every adsorbate crowds every other), and wrongly in 3 of the 11 that didn't. It was off by 78 K (16%; +58 K) in 18 lowest reported temperatures of growth, against 47 K for guessing, and by 267 K (50%; +255 K) in 8 of decomposition, or 126 K (24%; +37 K) with graphite, against 86 K. Temperatures outside 50 to 650 °C count as those ends, and without graphite 9 of the 15 precursors didn't decompose below 650 °C. Most of the processes that grew the metal burn the ligands of Ru, Rh or Ir, and none confirms the model's growth from a chloride, or of a silicide or an aluminide. The model also missed our pass mark on published processes for Co, Cu, Ni, Pt, W and four nitrides, with no silicide or aluminide among them. They were listed beforehand, but the model was then changed after runs on closely related cycles, and a few weren't calculated. In rev-vdW-DF2 it grew the metal in 13 of 15 that did (7 if every adsorbate crowds every other, and 4 in RPBE), though two of those were only a Cu precursor's own decomposition. The count stayed at 13 until more of nitrogen's steps were added, which made it 14, but that came after these results had been seen, so the gain is no test. It grew the metal in just 2 of 12 more that had been set aside as poorer tests. It grew a conducting nitride in 2 of 10 that did, and only from 450 °C. Of 28 that gave an oxide, another nitride or nothing, it wrongly grew the conductor in 11 (4 with that crowding), and nothing in 14. With O₂ or O₃ as the only co-reactant, all 12 processes of Co, Cu, Ni and W really gave oxides, but it gave the metal in 7. It was off by a mean 122 K (23% of the absolute temperature; +89 K with its sign) in 11 lowest reported temperatures of growth, most of all on the nitrides, against 79 K for guessing their median. In 11 temperatures of decomposition, many only bounds and none on Cu or Ni, it was off by 264 K (51%; +264 K), or 135 K (26%; +84 K) with graphite, against 66 K. Those figures count as 650 °C the 2 that didn't grow below that, and the 7 that didn't decompose (1 with graphite)."], "members": [{"member": "RuAl(100)", "note": "Any metal from the precursor by itself grows at this compound face's rates, though it would soon cover the face, so such growth may be false. The precursor's carbon has no sink in the model's main runs, so any that stays shuts the face, and limits the growth by assumption. A lack of deposition by the precursor alone, or a window's upper end, is therefore no sign that it's stable. In the other limit, if its carbon can also become graphite with no barrier, which may be too easy, the precursor alone first goes on depositing at 425 °C in rev-vdW-DF2. Only bare C atoms and chains become graphite, so any other fragments can jam the face, and delay that by over 100 K.", "rev-vdW-DF2": 698.0, "r²SCAN+rVV10": 773.0, "optB88-vdW": 698.0, "RPBE": 798.0}, {"member": "RuAl(110)", "note": "Perhaps lower in RPBE. Any metal from the precursor by itself grows at this compound face's rates, though it would soon cover the face, so such growth may be false. The precursor's carbon has no sink in the model's main runs, so any that stays shuts the face, and limits the growth by assumption. A lack of deposition by the precursor alone, or a window's upper end, is therefore no sign that it's stable. In the other limit, if its carbon can also become graphite with no barrier, which may be too easy, the precursor alone first goes on depositing at 150 °C in rev-vdW-DF2. Only bare C atoms and chains become graphite, so any other fragments can jam the face, and delay that by over 100 K.", "rev-vdW-DF2": 423.0, "r²SCAN+rVV10": 473.0, "optB88-vdW": 398.0, "RPBE": 323.0}], "agreement": {"margin": 25.0, "all methods but RPBE": {"on_each_member's_sign": {"agree": 2, "disagree": 0}, "on_each_pair's_order": {"agree": 1, "disagree": 0}}, "all methods": {"on_each_member's_sign": {"agree": 2, "disagree": 0}, "on_each_pair's_order": {"agree": 1, "disagree": 0}}, "r²SCAN+rVV10 against rev-vdW-DF2": {"on_each_member's_sign": {"agree": 2, "disagree": 0}, "on_each_pair's_order": {"agree": 1, "disagree": 0}, "mean_difference": 62.5, "mean_absolute_difference_as_percent_of_the_mean_size": 11.2, "mean_absolute_difference_in_changes_between_members_as_percent_of_their_mean_size": 9.1}, "optB88-vdW against rev-vdW-DF2": {"on_each_member's_sign": {"agree": 2, "disagree": 0}, "on_each_pair's_order": {"agree": 1, "disagree": 0}, "mean_difference": -12.5, "mean_absolute_difference_as_percent_of_the_mean_size": 2.2, "mean_absolute_difference_in_changes_between_members_as_percent_of_their_mean_size": 9.1}, "RPBE against rev-vdW-DF2": {"on_each_member's_sign": {"agree": 2, "disagree": 0}, "on_each_pair's_order": {"agree": 1, "disagree": 0}, "mean_difference": 0.0, "mean_absolute_difference_as_percent_of_the_mean_size": 17.8, "mean_absolute_difference_in_changes_between_members_as_percent_of_their_mean_size": 72.7}}}, {"quantity": "the lowest temperature at which the precursor by itself goes on depositing if its carbon can also become graphite with no barrier, in K", "methods_and_checks": ["Our own mean-field simulations of thermal ALD on one face of the film, every 25 °C from 50 to 650 °C, with rate constants from plane-wave DFT: rev-vdW-DF2's structures and vibrations, and each functional's single points. Doses are 10 Pa of the precursor for 2 s and 100 Pa of each co-reactant for 10 s. optB88-vdW is close kin to rev-vdW-DF2, and RPBE has no dispersion, which can give a molecule a false barrier to landing. The model has only the film's own surface and buries free carbon only where a quantity says so, so it can miss the decomposition that ends a real window. It assumes that by-products never return, so that an uphill cycle can run, that a dose of Si or B limits itself, and that just one layer of a compound film can react in a cycle, and mixes freely. It also assumes that H and a co-reactant's own species don't crowd the precursor's, though in DFT's layers they do. Many windows rest on that, so a note gives rev-vdW-DF2's value with shared crowding where it differs. Each cycle has its own list of steps, whose choice can change a carbon-bearing precursor's growth hundreds of times, and decide whether there is any. A full layer can jam, since a step's products need their whole size in it, which can give a false lack of growth. Growth can be very sensitive to those sizes: making one residue 7% smaller cut one cycle's a hundredfold, and giving fragments that differ only in H their own sizes, in place of one, moved some onsets by over 200 K, in several functionals alike. Growth counts as the film's where it's near its composition, the precursor doesn't go on depositing with its residues, and no one foreign solid stays favoured, with over one atom a nm² of its foreign elements on the face, through all the doses (in unlimited growth, the precursor's) of the last cycle, or of most of the last ones where they swing. One usually is after some dose, so a real film may be impure. Growth doesn't count as self-limited where a longer dose of the precursor, or of a co-reactant with Al or Zn, was found to raise the deposit steeply, to several layers. All four functionals put every checked deposition from a halide, a carbonyl or RuO4 too far uphill, by about half of its enthalpy's mean size, so a lack of growth, or etching, may be false even where they agree. This model missed our pass mark against published processes (70% of each outcome right, and temperatures within 50 K, better than guessing their median and 75% in order). So did an earlier version, whose cases guided its changes. It ran at its own doses, on flat faces, and is fitted to no case, but wasn't built blind to any. Growth counted, self-limited or not, at any temperature that the paper tried, unless one foreign solid stayed favoured. The figures are rev-vdW-DF2's. Its new cases are too few for a pass. Of 6 processes that grew the metal, it grew it in 3, but all of those are just old cases with one more dose. In 6 that grew an oxide or a nitride, it grew no metal, but nothing else either. For 7 precursors, its temperatures of decomposition were a mean 219 K from the published ones (42% of the absolute temperature; +162 K with its sign), or 120 K (23%; +40 K) if their carbon can become graphite, against 85 K for guessing their median. Many of the published ones are only upper bounds, and one is disputed. On the old cases, which are no test of the changes, it grew the metal in 19 of the 24 that did (RPBE in 4, and rev-vdW-DF2 in 2 if every adsorbate crowds every other), and wrongly in 3 of the 11 that didn't. It was off by 78 K (16%; +58 K) in 18 lowest reported temperatures of growth, against 47 K for guessing, and by 267 K (50%; +255 K) in 8 of decomposition, or 126 K (24%; +37 K) with graphite, against 86 K. Temperatures outside 50 to 650 °C count as those ends, and without graphite 9 of the 15 precursors didn't decompose below 650 °C. Most of the processes that grew the metal burn the ligands of Ru, Rh or Ir, and none confirms the model's growth from a chloride, or of a silicide or an aluminide. The model also missed our pass mark on published processes for Co, Cu, Ni, Pt, W and four nitrides, with no silicide or aluminide among them. They were listed beforehand, but the model was then changed after runs on closely related cycles, and a few weren't calculated. In rev-vdW-DF2 it grew the metal in 13 of 15 that did (7 if every adsorbate crowds every other, and 4 in RPBE), though two of those were only a Cu precursor's own decomposition. The count stayed at 13 until more of nitrogen's steps were added, which made it 14, but that came after these results had been seen, so the gain is no test. It grew the metal in just 2 of 12 more that had been set aside as poorer tests. It grew a conducting nitride in 2 of 10 that did, and only from 450 °C. Of 28 that gave an oxide, another nitride or nothing, it wrongly grew the conductor in 11 (4 with that crowding), and nothing in 14. With O₂ or O₃ as the only co-reactant, all 12 processes of Co, Cu, Ni and W really gave oxides, but it gave the metal in 7. It was off by a mean 122 K (23% of the absolute temperature; +89 K with its sign) in 11 lowest reported temperatures of growth, most of all on the nitrides, against 79 K for guessing their median. In 11 temperatures of decomposition, many only bounds and none on Cu or Ni, it was off by 264 K (51%; +264 K), or 135 K (26%; +84 K) with graphite, against 66 K. Those figures count as 650 °C the 2 that didn't grow below that, and the 7 that didn't decompose (1 with graphite)."], "members": [{"member": "RuAl(100)", "note": "Any metal from the precursor by itself grows at this compound face's rates, though it would soon cover the face, so such growth may be false. The precursor's carbon has no sink in the model's main runs, so any that stays shuts the face, and limits the growth by assumption. A lack of deposition by the precursor alone, or a window's upper end, is therefore no sign that it's stable. In the other limit, if its carbon can also become graphite with no barrier, which may be too easy, the precursor alone first goes on depositing at 425 °C in rev-vdW-DF2. Only bare C atoms and chains become graphite, so any other fragments can jam the face, and delay that by over 100 K.", "rev-vdW-DF2": 698.0, "r²SCAN+rVV10": 773.0, "optB88-vdW": 698.0, "RPBE": 798.0}, {"member": "RuAl(110)", "note": "Perhaps lower in RPBE. Any metal from the precursor by itself grows at this compound face's rates, though it would soon cover the face, so such growth may be false. The precursor's carbon has no sink in the model's main runs, so any that stays shuts the face, and limits the growth by assumption. A lack of deposition by the precursor alone, or a window's upper end, is therefore no sign that it's stable. In the other limit, if its carbon can also become graphite with no barrier, which may be too easy, the precursor alone first goes on depositing at 150 °C in rev-vdW-DF2. Only bare C atoms and chains become graphite, so any other fragments can jam the face, and delay that by over 100 K.", "rev-vdW-DF2": 423.0, "r²SCAN+rVV10": 473.0, "optB88-vdW": 398.0, "RPBE": 323.0}], "agreement": {"margin": 25.0, "all methods but RPBE": {"on_each_member's_sign": {"agree": 2, "disagree": 0}, "on_each_pair's_order": {"agree": 1, "disagree": 0}}, "all methods": {"on_each_member's_sign": {"agree": 2, "disagree": 0}, "on_each_pair's_order": {"agree": 1, "disagree": 0}}, "r²SCAN+rVV10 against rev-vdW-DF2": {"on_each_member's_sign": {"agree": 2, "disagree": 0}, "on_each_pair's_order": {"agree": 1, "disagree": 0}, "mean_difference": 62.5, "mean_absolute_difference_as_percent_of_the_mean_size": 11.2, "mean_absolute_difference_in_changes_between_members_as_percent_of_their_mean_size": 9.1}, "optB88-vdW against rev-vdW-DF2": {"on_each_member's_sign": {"agree": 2, "disagree": 0}, "on_each_pair's_order": {"agree": 1, "disagree": 0}, "mean_difference": -12.5, "mean_absolute_difference_as_percent_of_the_mean_size": 2.2, "mean_absolute_difference_in_changes_between_members_as_percent_of_their_mean_size": 9.1}, "RPBE against rev-vdW-DF2": {"on_each_member's_sign": {"agree": 2, "disagree": 0}, "on_each_pair's_order": {"agree": 1, "disagree": 0}, "mean_difference": 0.0, "mean_absolute_difference_as_percent_of_the_mean_size": 17.8, "mean_absolute_difference_in_changes_between_members_as_percent_of_their_mean_size": 72.7}}}, {"quantity": "the width of the film's window of self-limited growth up to 400 °C, in K (25 for each temperature in it)", "methods_and_checks": ["Our own mean-field simulations of thermal ALD on one face of the film, every 25 °C from 50 to 650 °C, with rate constants from plane-wave DFT: rev-vdW-DF2's structures and vibrations, and each functional's single points. Doses are 10 Pa of the precursor for 2 s and 100 Pa of each co-reactant for 10 s. optB88-vdW is close kin to rev-vdW-DF2, and RPBE has no dispersion, which can give a molecule a false barrier to landing. The model has only the film's own surface and buries free carbon only where a quantity says so, so it can miss the decomposition that ends a real window. It assumes that by-products never return, so that an uphill cycle can run, that a dose of Si or B limits itself, and that just one layer of a compound film can react in a cycle, and mixes freely. It also assumes that H and a co-reactant's own species don't crowd the precursor's, though in DFT's layers they do. Many windows rest on that, so a note gives rev-vdW-DF2's value with shared crowding where it differs. Each cycle has its own list of steps, whose choice can change a carbon-bearing precursor's growth hundreds of times, and decide whether there is any. A full layer can jam, since a step's products need their whole size in it, which can give a false lack of growth. Growth can be very sensitive to those sizes: making one residue 7% smaller cut one cycle's a hundredfold, and giving fragments that differ only in H their own sizes, in place of one, moved some onsets by over 200 K, in several functionals alike. Growth counts as the film's where it's near its composition, the precursor doesn't go on depositing with its residues, and no one foreign solid stays favoured, with over one atom a nm² of its foreign elements on the face, through all the doses (in unlimited growth, the precursor's) of the last cycle, or of most of the last ones where they swing. One usually is after some dose, so a real film may be impure. Growth doesn't count as self-limited where a longer dose of the precursor, or of a co-reactant with Al or Zn, was found to raise the deposit steeply, to several layers. All four functionals put every checked deposition from a halide, a carbonyl or RuO4 too far uphill, by about half of its enthalpy's mean size, so a lack of growth, or etching, may be false even where they agree. This model missed our pass mark against published processes (70% of each outcome right, and temperatures within 50 K, better than guessing their median and 75% in order). So did an earlier version, whose cases guided its changes. It ran at its own doses, on flat faces, and is fitted to no case, but wasn't built blind to any. Growth counted, self-limited or not, at any temperature that the paper tried, unless one foreign solid stayed favoured. The figures are rev-vdW-DF2's. Its new cases are too few for a pass. Of 6 processes that grew the metal, it grew it in 3, but all of those are just old cases with one more dose. In 6 that grew an oxide or a nitride, it grew no metal, but nothing else either. For 7 precursors, its temperatures of decomposition were a mean 219 K from the published ones (42% of the absolute temperature; +162 K with its sign), or 120 K (23%; +40 K) if their carbon can become graphite, against 85 K for guessing their median. Many of the published ones are only upper bounds, and one is disputed. On the old cases, which are no test of the changes, it grew the metal in 19 of the 24 that did (RPBE in 4, and rev-vdW-DF2 in 2 if every adsorbate crowds every other), and wrongly in 3 of the 11 that didn't. It was off by 78 K (16%; +58 K) in 18 lowest reported temperatures of growth, against 47 K for guessing, and by 267 K (50%; +255 K) in 8 of decomposition, or 126 K (24%; +37 K) with graphite, against 86 K. Temperatures outside 50 to 650 °C count as those ends, and without graphite 9 of the 15 precursors didn't decompose below 650 °C. Most of the processes that grew the metal burn the ligands of Ru, Rh or Ir, and none confirms the model's growth from a chloride, or of a silicide or an aluminide. The model also missed our pass mark on published processes for Co, Cu, Ni, Pt, W and four nitrides, with no silicide or aluminide among them. They were listed beforehand, but the model was then changed after runs on closely related cycles, and a few weren't calculated. In rev-vdW-DF2 it grew the metal in 13 of 15 that did (7 if every adsorbate crowds every other, and 4 in RPBE), though two of those were only a Cu precursor's own decomposition. The count stayed at 13 until more of nitrogen's steps were added, which made it 14, but that came after these results had been seen, so the gain is no test. It grew the metal in just 2 of 12 more that had been set aside as poorer tests. It grew a conducting nitride in 2 of 10 that did, and only from 450 °C. Of 28 that gave an oxide, another nitride or nothing, it wrongly grew the conductor in 11 (4 with that crowding), and nothing in 14. With O₂ or O₃ as the only co-reactant, all 12 processes of Co, Cu, Ni and W really gave oxides, but it gave the metal in 7. It was off by a mean 122 K (23% of the absolute temperature; +89 K with its sign) in 11 lowest reported temperatures of growth, most of all on the nitrides, against 79 K for guessing their median. In 11 temperatures of decomposition, many only bounds and none on Cu or Ni, it was off by 264 K (51%; +264 K), or 135 K (26%; +84 K) with graphite, against 66 K. Those figures count as 650 °C the 2 that didn't grow below that, and the 7 that didn't decompose (1 with graphite)."], "members": [{"member": "RuAl(100)", "note": "Any metal from the precursor by itself grows at this compound face's rates, though it would soon cover the face, so such growth may be false. The precursor's carbon has no sink in the model's main runs, so any that stays shuts the face, and limits the growth by assumption. A lack of deposition by the precursor alone, or a window's upper end, is therefore no sign that it's stable. In the other limit, if its carbon can also become graphite with no barrier, which may be too easy, the precursor alone first goes on depositing at 425 °C in rev-vdW-DF2. Only bare C atoms and chains become graphite, so any other fragments can jam the face, and delay that by over 100 K. No calculated solid limits how fast AlH3 can leave, so that volatility is assumed.", "rev-vdW-DF2": 0.0, "r²SCAN+rVV10": 0.0, "optB88-vdW": 0.0, "RPBE": 0.0}, {"member": "RuAl(110)", "note": "Any metal from the precursor by itself grows at this compound face's rates, though it would soon cover the face, so such growth may be false. The precursor's carbon has no sink in the model's main runs, so any that stays shuts the face, and limits the growth by assumption. A lack of deposition by the precursor alone, or a window's upper end, is therefore no sign that it's stable. In the other limit, if its carbon can also become graphite with no barrier, which may be too easy, the precursor alone first goes on depositing at 150 °C in rev-vdW-DF2. Only bare C atoms and chains become graphite, so any other fragments can jam the face, and delay that by over 100 K.", "rev-vdW-DF2": 0.0, "r²SCAN+rVV10": 0.0, "optB88-vdW": 0.0, "RPBE": 0.0}], "agreement": {"margin": 25.0, "all methods but RPBE": {"on_each_member's_sign": {"agree": 0, "disagree": 0, "too_close_to_tell": 2}, "on_each_pair's_order": {"agree": 0, "disagree": 0, "too_close_to_tell": 1}}, "all methods": {"on_each_member's_sign": {"agree": 0, "disagree": 0, "too_close_to_tell": 2}, "on_each_pair's_order": {"agree": 0, "disagree": 0, "too_close_to_tell": 1}}, "r²SCAN+rVV10 against rev-vdW-DF2": {"on_each_member's_sign": {"agree": 0, "disagree": 0, "too_close_to_tell": 2}, "on_each_pair's_order": {"agree": 0, "disagree": 0, "too_close_to_tell": 1}, "mean_difference": 0.0, "mean_absolute_difference_as_percent_of_the_mean_size": null, "mean_absolute_difference_in_changes_between_members_as_percent_of_their_mean_size": null}, "optB88-vdW against rev-vdW-DF2": {"on_each_member's_sign": {"agree": 0, "disagree": 0, "too_close_to_tell": 2}, "on_each_pair's_order": {"agree": 0, "disagree": 0, "too_close_to_tell": 1}, "mean_difference": 0.0, "mean_absolute_difference_as_percent_of_the_mean_size": null, "mean_absolute_difference_in_changes_between_members_as_percent_of_their_mean_size": null}, "RPBE against rev-vdW-DF2": {"on_each_member's_sign": {"agree": 0, "disagree": 0, "too_close_to_tell": 2}, "on_each_pair's_order": {"agree": 0, "disagree": 0, "too_close_to_tell": 1}, "mean_difference": 0.0, "mean_absolute_difference_as_percent_of_the_mean_size": null, "mean_absolute_difference_in_changes_between_members_as_percent_of_their_mean_size": null}}}]}